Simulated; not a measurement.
{"reaction": "TiI4 + GeH3 → TiI3 + GeH3I", "what": "Abstraction in the gas: GeH3 takes I from Ti.", "about": "One reaction of two uncharged molecules in the gas. The first is a precursor for atomic layer or chemical vapour deposition, a fragment of one or the product of its earlier exchanges, and the other a co-reactant, etchant, by-product or radical that it may meet. Such reactions run where doses overlap, and are only analogues of those on a surface. The reaction was listed by rule, so the same pair may react faster in another way, and its molecules may never have been made. Each is taken as a monomer, though some, such as BH3 and many of Al's, dimerise. Formulas show which atoms are joined, and no multiple bonds.", "method": {"program": "PySCF 2.15.1, in Gaussian basis sets with density fitting. Elements beyond Kr have scalar-relativistic core potentials, and lighter ones no relativity.", "search": "The learned potential OrbMol-v2 searched each molecule's shapes, conformers and spins. It sought the path from random guesses with the bonds half made, and by drawing the free molecules together, and followed each saddle down on both sides. Isomers of one complex are taken to interconvert freely.", "structures": "The lowest few forms of each molecule and the lowest path's saddles were relaxed in ωB97X-D3(BJ), in def2-TZVP with def2-SVP on C and H. So were that path's intermediates, and the reactants' complex and the deepest one where the potential binds them by over 34 kJ/mol, in one whole spin. That functional also gave the harmonic vibrations (by finite differences), the dipoles, the Mayer bond orders and the Hirshfeld charges, whose free atoms are spherical, spin-restricted Hartree–Fock ones.", "energies": "Single points on those structures in def2-TZVPD, with no counterpoise correction. ωB97M-V is the main method, and each molecule has the spin that is lowest in it. Open shells are unrestricted, and so is a singlet saddle, pair's complex or molecule with a partly filled d shell, where ωB97X-D3(BJ) finds that lower. Those states were tested for stability only in that functional, from which the others start. The d⁰ molecules of Cr, Ru and Os were tested too, unless a doubt says otherwise, but are taken as open shells only where all four functionals prefer that by 8 kJ/mol or more, since exact exchange favours it. Other singlet molecules are restricted and untested. r²SCAN has no exact exchange, and usually puts barriers too low. Spin–orbit coupling is left out, but for the levels of free O, OH and halogen atoms, which are from separate first-order PBE0 runs in our DFT code.", "CCSD(T)": "On restricted Hartree–Fock orbitals with a frozen core, in def2-TZVPP, plus MP2's change on going to def2-QZVPP. It isn't extrapolated to a complete basis. Transition metals' outer s and p shells, and the d shells of Ga to Br and In to I, are correlated in these valence bases with no counterpoise correction, which overbinds their saddles and complexes (by up to 26 kJ/mol, or 39%, in a few tests in MP2).", "thermal_terms": "Ideal gases at 1 bar, of rigid rotors with unscaled harmonic vibrations, each in one conformer. The entropy of modes under about 100 cm⁻¹ is damped by Grimme's formula. All the methods share these terms.", "rates": "Transition-state theory from the free reactants over each saddle, with Eckart's tunnelling. That is in series with their meeting, as hard spheres 5 Å across, and with the products' parting, by detailed balance with such a meeting (or for a single product, with its falling apart at kT/h). They're forward rates, in the limit of high pressure, with any complex in a steady state. An error of 10 kJ/mol changes one eightfold at 300 °C. The shared entropies' error can be tenfold too, and isn't in the spread."}, "known_errors": ["Against measurements on small molecules, ωB97M-V missed three of our five marks. Its reaction enthalpies are off by 7 kJ/mol on average (8%) in 27 cases with no transition metal, which passed, and by 20 (24%) in 14 with one, which missed. Its 16 rates of abstraction are off threefold on average, which passed. Its 12 other rates are off twentyfold, and their changes between like cases by 106%, which missed. The worst are its only two of transition metals: Ti(NMe2)4 with NH3 is ten million times too slow, for no known reason, and Fe(CO)4 with H2, which changes spin, 20,000 times too fast. Its 20 activation energies are off by 7 kJ/mol (42%), which missed. In that order CCSD(T), which lacks that Ti case, is off by 6%, 16%, elevenfold, eightfold and 21%. Four more cases have no calculated rate. Nearly all the rates are of silanes and germanes, and none is of Mo, W, Ru, Rh or Ir, nor of an exchange between centres, a silylation, an addition to an oxo or a transfer of O.", "In 47 random cases with a rate, most of them small, a separate search from other random starts gave one over ten times higher in 1 (2%), by 300,000 times, and over ten times lower in 2.", "DFT refines only the potential's lowest saddle for a stage, unless that fails. "], "molecules": {"TiI4": {"spin": "singlet", "reacting_bonds": ["Ti–I 2.49 Å, order 1.33"], "dipole_D": 0.0, "symmetry_number": 12}, "GeH3": {"spin": "doublet", "dipole_D": 0.02, "symmetry_number": 3}, "TiI3": {"spin": "doublet", "dipole_D": 0.0, "symmetry_number": 6}, "GeH3I": {"spin": "singlet", "reacting_bonds": ["Ge–I 2.49 Å, order 1.04"], "charges_e": ["Ge +0.27"], "dipole_D": 1.6, "symmetry_number": 3}}, "reaction_enthalpy_at_298_K_kJ_mol": {"ωB97M-V": -86.0, "PBE0-D3(BJ)": -57.4, "r²SCAN-D4": -22.6, "CCSD(T)": -36.4, "range": "63.4 kJ/mol, 125% of their mean size", "signs": "agree"}, "of_which_zero_point_kJ_mol": 7.0, "reaction_entropy_at_298_K_J_mol_K": 25.4, "ωB97M-V_reaction_free_energy_at_1_bar_kJ_mol": {"100 °C": -95.9, "200 °C": -99.2, "300 °C": -102.4, "400 °C": -105.8}, "paths": [{"whole_spin": "doublet", "tries": 64, "path": "The lowest found. A lower one may exist.", "stages": [{"no_barrier": "On the potential the free reactants can fall together into the products' complex with no barrier. ωB97X-D3(BJ) single points at 15 places on that approach, from +4 to -171 kJ/mol over those molecules in their lowest spins, show none over 4 kJ/mol, though one between two of them wouldn't show, and that functional and basis tend to bind more than ωB97M-V does."}], "lowest_complexes_found": [{"what": "the products' complex", "enthalpy_over_the_free_reactants_at_298_K_kJ_mol": {"ωB97M-V": -143.2, "PBE0-D3(BJ)": -116.8, "r²SCAN-D4": -66.8, "range": "76.4 kJ/mol, 70% of their mean size", "signs": "agree"}, "entropy_at_298_K_J_mol_K": -124.3, "parting": ["Ti–I 2.73 Å, order 0.60"], "forming": ["Ge–I 2.54 Å, order 0.87"], "charge_on_the_first_reactants_atoms_e": -0.21, "spin_on_them": 0.99}, {"what": "the reactants' complex", "enthalpy_over_the_free_reactants_at_298_K_kJ_mol": {"ωB97M-V": -6.4, "PBE0-D3(BJ)": -8.4, "r²SCAN-D4": -2.2, "range": "6.2 kJ/mol, of values near zero", "signs": "agree"}, "entropy_at_298_K_J_mol_K": -106.6, "parting": ["Ti–I 2.49 Å, order 1.31"], "forming": ["Ge–I 3.85 Å, order 0.04"], "charge_on_the_first_reactants_atoms_e": 0.04, "spin_on_them": 0.04}]}], "rates": {"no_saddle": "The methods enter only by the reaction's free energy, so their agreement says nothing of the rate's error.", "°C": [100, 200, 300, 400], "log10_rate_constant_cm3_per_molecule_and_s": {"hard spheres": [-9.6, -9.5, -9.5, -9.4]}, "ωB97M-V_log10_chance_per_collision": [0.0, 0.0, 0.0, 0.0], "ωB97M-V_limited_at_300_°C_by": "the reactants' meeting, so this is only a ceiling, and the need to line up can make the real rate far lower"}, "notes_on_the_results": {"doubts": ["TiI4 didn't converge in PW6B95-D3(BJ)."]}, "run_times": ["search over shapes, conformers and spins, with the learned potential OrbMol-v2, 4 runs (4 to 5 atoms): 11 to 17 s each on 4 vCPUs (AMD EPYC, Intel Xeon).", "ωB97X-D3(BJ) relaxations and vibrations, and single points in four functionals, in PySCF (5 atoms): 1,523 s on 8 vCPUs (Intel Xeon).", "ωB97X-D3(BJ) relaxations and vibrations, and single points in four functionals, in PySCF, 2 runs (4 to 5 atoms): 32 to 99 s each on 4 vCPUs (AMD EPYC).", "ωB97X-D3(BJ) relaxations and vibrations, and single points in four functionals, in PySCF (4 atoms): 808 s on 16 vCPUs (AMD EPYC).", "search for a reaction's path, with the learned potential OrbMol-v2 (9 atoms): 159 s on 16 vCPUs (Intel Xeon).", "ωB97X-D3(BJ) single points along a path, in PySCF (9 atoms): 2,759 s on 16 vCPUs (AMD EPYC).", "ωB97X-D3(BJ) relaxation of a complex, its vibrations, and single points in four functionals, in PySCF, 2 runs (9 atoms): 1,912 to 2,121 s each on 16 vCPUs (AMD EPYC).", "CCSD(T) in a triple-zeta basis, and MP2 in that and a quadruple-zeta one, in PySCF, 2 runs (4 to 5 atoms): 2,501 to 3,344 s each on 16 vCPUs (AMD EPYC).", "CCSD(T) in a triple-zeta basis, and MP2 in that and a quadruple-zeta one, in PySCF, 2 runs (4 to 5 atoms): 60 to 65 s each on 4 vCPUs (AMD EPYC)."]}